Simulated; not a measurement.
{"formula": "LaInOSe2", "space_group": "Aem2", "property": "phonon spectrum", "method": {"name": "harmonic phonons by finite displacements in r²SCAN", "program": "Our DFT code for the forces and phonopy 4.13 for the interpolation, with our own scripts for the force constants and sums", "known_error": "In our tests of r²SCAN, 11 of 136 crystals with a measured structure had an imaginary mode, and in 7 crystals whose lowest mode was at 20i to 73i cm⁻¹, VASP's lay within 9 cm⁻¹ of it."}, "notes": ["The force constants are from frozen waves at 6 distinct wavevectors, on a superlattice that is at least 8 Å across.", "The LO–TO splitting is from Born charges and ε∞ found by perturbation theory in our DFT code with r²SCAN.", "The optical frequencies at Γ are without the shift of the longitudinal modes.", "The zone's boundary is listed only where a wave doubles the cell.", "The dispersion's lines are in the reciprocal axes of the conventional cell, and run from Γ up to the wave that doubles the primitive cell. A point with * is interpolated, which is least sure for the lowest branches, and can make a real mode imaginary. At ζ = 0 the longitudinal modes have their shift for that direction. On a superlattice under 10 Å across, a low mode with * can be off by half or more, as one was in our test of HfVGe. A mode with * that lies below the lowest calculated one may be the interpolation's own error.", "A negative frequency is an imaginary one.", "Wavevectors q are in the reciprocal axes of the conventional cell.", "The remaining notes are on the crystal's structure and ground state.", "The gap in r²SCAN is typically 20 to 30% too narrow, by our tests."], "caution": "Some of these results are doubtful; see the notes after them.", "structure": {"cell": {"a": 13.417, "b": 5.831, "c": 5.927}, "sites": [["La", "4c", 0.0899, 0.25, 0], ["In", "4c", 0.3907, 0.25, 0.4379], ["O", "4a", 0, 0, 0.2483], ["Se", "4c", 0.2059, 0.25, 0.5009], ["Se", "4c", 0.4134, 0.25, 0.9843]], "relaxed_in": "r²SCAN", "starting_structure": "a guess, made by putting other elements into another crystal's structure, and relaxing or resizing it with learned potentials"}, "values": {"has_imaginary_modes": true, "most_imaginary_frequency_cm-1": -41, "most_imaginary_at": "Γ", "highest_frequency_cm-1": 516, "optical_frequencies_at_gamma_cm-1": [-41, -28, 33, 49, 50, 72, 79, 80, 89, 98, 107, 122, 123, 129, 138, 164, 170, 183, 184, 238, 263, 275, 279, 302, 395, 414, 457], "highest_longitudinal_frequency_at_gamma_cm-1": 516, "frequencies_at_zone_boundary_cm-1": {"q = (1/2, 0, 0)": [-39, -29, 23, 24, 26, 34, 47, 49, 53, 72, 86, 94, 103, 107, 120, 127, 131, 138, 164, 172, 173, 190, 263, 265, 275, 279, 302, 395, 414, 516], "q = (0, 0, 1)": [-6, 22, 62, 72, 77, 78, 79, 99, 105, 107, 111, 118, 121, 122, 131, 138, 158, 166, 167, 183, 201, 202, 247, 247, 255, 255, 285, 287, 501, 509], "q = (1/2, 0, 1)": [-6, 22, 63, 72, 77, 78, 78, 101, 101, 104, 118, 120, 122, 122, 127, 137, 159, 166, 167, 183, 201, 202, 247, 247, 255, 255, 285, 287, 501, 508], "q = (0, 1/2, 1/2)": [48, 48, 71, 71, 85, 85, 89, 89, 98, 98, 105, 105, 112, 112, 129, 129, 166, 166, 178, 178, 186, 186, 247, 247, 321, 321, 346, 346, 442, 442], "q = (1/2, 1/2, 1/2)": [48, 48, 73, 73, 85, 85, 88, 88, 95, 95, 105, 105, 114, 114, 129, 129, 167, 167, 177, 177, 186, 186, 247, 247, 322, 322, 346, 346, 441, 441]}, "dispersion_cm-1": {"(ζ, 0, 0)": {"ζ = 0": [-41, -28, 0, 0, 0, 33, 49, 50, 73, 79, 86, 89, 98, 107, 122, 123, 129, 138, 164, 170, 183, 184, 263, 265, 275, 279, 302, 395, 414, 516], "ζ = 1/4*": [-40, -29, 13, 14, 25, 31, 44, 49, 69, 75, 82, 92, 104, 105, 121, 126, 130, 138, 164, 170, 178, 188, 263, 265, 275, 279, 302, 395, 414, 516], "ζ = 1/2": [-39, -29, 23, 24, 26, 34, 47, 49, 53, 72, 86, 94, 103, 107, 120, 127, 131, 138, 164, 172, 173, 190, 263, 265, 275, 279, 302, 395, 414, 516]}, "(0, ζ, 0)": {"ζ = 0": [-28, 0, 0, 0, 31, 33, 49, 73, 79, 80, 89, 97, 98, 122, 122, 123, 129, 138, 164, 170, 183, 184, 239, 263, 279, 301, 357, 395, 414, 457], "ζ = 1/2*": [44, 51, 68, 75, 78, 89, 90, 94, 99, 104, 105, 107, 115, 123, 135, 143, 145, 164, 175, 176, 177, 180, 246, 252, 254, 329, 350, 359, 454, 456], "ζ = 1": [-6, 22, 62, 72, 77, 78, 79, 99, 105, 107, 111, 118, 121, 122, 131, 138, 158, 166, 167, 183, 201, 202, 247, 247, 255, 255, 285, 287, 501, 509]}, "(0, 0, ζ)": {"ζ = 0": [-41, -28, 0, 0, 0, 34, 49, 50, 73, 79, 80, 98, 106, 107, 122, 129, 138, 144, 164, 173, 183, 184, 239, 263, 275, 302, 363, 395, 414, 457], "ζ = 5/12*": [-42, -20, 25, 41, 60, 63, 71, 74, 91, 93, 95, 95, 114, 123, 134, 144, 157, 158, 160, 177, 181, 190, 238, 247, 252, 313, 352, 367, 433, 455], "ζ = 1/2*": [-42, -16, 31, 48, 70, 70, 75, 76, 93, 95, 99, 102, 117, 125, 136, 148, 154, 160, 169, 178, 179, 190, 239, 243, 250, 312, 335, 348, 450, 466], "ζ = 1": [-6, 22, 62, 72, 77, 78, 79, 99, 105, 107, 111, 118, 121, 122, 131, 138, 158, 166, 167, 183, 201, 202, 247, 247, 255, 255, 285, 287, 501, 509]}}, "density_of_states": {"bin_width_cm-1": 40, "percent_of_modes": [3, 15, 24, 13, 16, 0, 9, 5, 4, 2, 2, 3, 1], "percent_imaginary": 1.5}, "mean_frequency_cm-1": null, "zero_point_energy_meV_per_atom": null, "vibrational_entropy_J_per_K_mol_atoms": null, "isochoric_heat_capacity_J_per_K_mol_atoms": null}, "ground_state": {"method": "r²SCAN", "program": "our DFT code", "energy_above_hull_meV_per_atom": 0, "magnetic_order": "none"}, "notes_on_the_results": {"notes": ["There are imaginary modes at 4 of the 6 wavevectors that were calculated. The lowest calculated mode is 41i cm⁻¹ at Γ. It has 71% of its kinetic energy on In and 22% on Se, and moves the atoms mostly along b. In moves furthest. So the crystal would distort at 0 K, unless zero-point motion prevents it. Heat can make such a structure stable, which harmonic phonons can't show.", "The sums over the modes don't count as values, since they need every mode to be real. With every imaginary mode, which is 1.5% of all, taken as a real one of the same size, the sums over the zone give a mean frequency of 170 cm⁻¹, a zero-point energy of 31.7 meV per atom, and at 298 K an entropy of 36.6 and a heat capacity of 23.1 J/(K·mol of atoms). The lowest gap in the spectrum runs from 202 to 238 cm⁻¹."]}, "run_times": {"this_property": ["Our DFT code, r²SCAN single point, 21 runs (10 atoms, 128 k-points): 23 to 48 s each on 4 vCPUs (AMD EPYC), summing to 14 min.", "Our DFT code, r²SCAN single point, 60 runs (20 atoms, 64 k-points): 12 to 83 s each on 16 vCPUs, summing to 24 min.", "Our DFT code, r²SCAN DFPT permittivity and Born charges with their ground state (10 atoms, 120 k-points, further k-points of its own for the field's response): 36 s on 16 vCPUs (AMD EPYC).", "phonopy, phonon spectrum and thermal properties from given force constants (10 atoms): 2 s on 4 vCPUs (AMD EPYC).", "phonopy, phonon density of states from given force constants (10 atoms): 2 s on 4 vCPUs (AMD EPYC).", "phonopy, phonon dispersion from given force constants (10 atoms): 2 s on 4 vCPUs (AMD EPYC).", "Together these used 7.5 vCPU-hours."]}}